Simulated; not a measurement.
{"formula": "MoTe3", "space_group": "P2_1/c", "property": "magnetic ground state among collinear orders", "method": {"name": "r²SCAN+rVV10", "program": "dft", "known_error": "On insulators without a U in our tests, it told rightly whether a magnet has a net moment or is an antiferromagnet in 124 of 135, missed measured ordered moments by 0.4 μB on average, and gave an order to 9 of 22 that really have none. Its competing phases and elements may have used any of our builds. Put on one zero, their energies agreed within 0.13 meV per atom in nine of ten, but about one magnetic run in fifty ended in another state."}, "notes": ["The moments are spins alone, and a site's is that within a sphere whose radius is about 0.4 of its atom's shortest bond.", "A label such as Mo2 counts that element's sites, in the structure's order.", "The values with spin–orbit coupling rest on a further run, with no atom moved and the spins started along c. All the others leave it out."], "caution": "Some of these results are doubtful; see the notes after them.", "structure": {"cell": {"a": 8.119, "b": 10.866, "c": 11.326, "beta": 117.22}, "sites": [["Mo", "4e", 0.0003, -0.0003, 0.1377], ["Mo", "4e", 0.0293, 0.743, 0.5097], ["Te", "4e", 0.1841, 0.1223, 0.3875], ["Te", "4e", 0.1831, 0.1213, 0.7317], ["Te", "4e", 0.2668, 0.0996, 0.088], ["Te", "4e", 0.2753, 0.5609, 0.0887], ["Te", "4e", 0.2843, 0.6613, 0.4382], ["Te", "4e", 0.2848, 0.6628, 0.7501]], "relaxed_in": "r²SCAN+rVV10", "starting_structure": "a guess, made by putting other elements into another crystal's structure, and relaxing or resizing it with learned potentials"}, "values": {"magnetic_order": "antiferromagnetic", "kind_of_order_is_decided_in_this_method": true, "net_moment_μB_per_formula_unit": 0.0, "site_moments_μB": {"Mo2": [0.74, -0.74], "Te4": [0.04, -0.04], "Te5": [0.04, -0.04], "Te6": [0.04, -0.04]}, "with_spin_orbit": {"sizes_of_spin_moments_μB": {"Mo": {"from": 0.0, "to": 0.73}}}, "without_it_on_the_same_k_points": {"sizes_of_spin_moments_μB": {"Mo": {"from": 0.0, "to": 0.74}}}, "list_of_orders": [{"order": "the ground state's order (spins opposed in all of the Mo2–Mo2 pairs at 5.33 Å, all at 5.57 Å, all at 5.66 Å and all at 7.49 Å)", "energy_meV_per_magnetic_atom": -17.7}, {"order": "spins opposed in all of the Mo2–Mo2 pairs at 5.33 Å, all at 5.57 Å, all at 5.66 Å and none at 7.49 Å", "energy_meV_per_magnetic_atom": -17.1}, {"order": "spins opposed in none of the Mo2–Mo2 pairs at 5.33 Å, none at 5.57 Å, all at 5.66 Å and all at 7.49 Å", "energy_meV_per_magnetic_atom": -16.4}, {"order": "spins opposed in none of the Mo2–Mo2 pairs at 5.33 Å, none at 5.57 Å, all at 5.66 Å and none at 7.49 Å", "energy_meV_per_magnetic_atom": -16.3}, {"order": "parallel spins", "energy_meV_per_magnetic_atom": 0}]}, "ground_state": {"method": "r²SCAN+rVV10", "program": "dft", "energy_above_hull_meV_per_atom": 58}, "notes_on_the_results": {"notes": ["By their coarse meshes of k-points, the list's energies can be several meV off.", "Spins are opposed in all of the Mo2–Mo2 pairs at 5.30 Å and in all at 5.60 Å. The spins form alternating (011) layers, 3.6 to 3.8 Å apart.", "This is the lowest state found from 14 collinear starts. The list's distances and energies, per magnetic atom, are from rougher runs with fewer k-points, on the structure relaxed from parallel spins. With the two compared states relaxed and with the full k-points, this state lies 19.4 meV per magnetic atom below parallel spins. The list leaves out further states, from −7.9 up. The atoms that count as magnetic here are half of the Mo.", "The ground state's band edges weren't searched for again with spin–orbit coupling, so its gap with that may be too wide.", "Calculated moments can open a gap as narrow as this crystal's in one that is really a metal, as r²SCAN's do in TaSe₂, though a real gap may also be wider."]}}